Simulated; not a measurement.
{"property": "nucleation of a metal on a surface: a small cluster, flat against heaped", "metal": "Ni", "atoms": 6, "substrate": "bare β-Si₃N₄(0001)", "series": ["Ni clusters on bare β-Si₃N₄(0001), by the number of atoms", "Clusters of 6 atoms on bare β-Si₃N₄(0001), by the metal", "Clusters of 6 Ni atoms, by the substrate"], "slab": "The slab was cut from the bulk crystal, with five atomic planes. Its lowest layers are held at the bulk's places, and their cut bonds are capped with H. Its top was annealed with the learned potential PET-MAD-S 1.6, and r²SCAN+rVV10 then chose among several forms. Its cell has 123 atoms. This is the cleaved face, whose threefold Si and twofold N atoms have states in the gap. The crystal's own narrow channels run straight through the slab, to its held back. So a structure in which the slab's atoms have moved far can count some of that gain as binding.", "method": "Plane-wave PAW DFT, with a dipole correction, a 2×2 k-mesh and 0.03 eV of Gaussian smearing, from which the energies are extrapolated to none. r²SCAN+rVV10 (cutoff 510 eV) chose the structures. PBEsol (510 eV) and rev-vdW-DF2 (510 eV) relaxed those again wherever they give a value, with no wider search. All are on r²SCAN+rVV10's lattice. HSE06+D3(BJ) (510 eV) gives single points on r²SCAN+rVV10's structures. In the DFT code each final energy had a search for lower electronic states with collinear spins, which doesn't try every magnetic order. There is no spin–orbit, zero-point or thermal term, and no vibrations were calculated. The free atom is in each method's lowest state, which needn't be the real atom's.", "search": "The learned potentials PET-MAD-S v1.6.0 and PET-OMat-S v1.0.0 (with D3) and a third one relaxed 570 random, grown and altered starts, and any that split or came within 4.3 Å of its periodic image was dropped. r²SCAN+rVV10 at 450 eV on a 1×1 k-mesh shifted off Γ began to relax 22 of their low structures, and went on with 4, of which 3 had the full settings. A potential also chose some of the relaxations' steps, but every structure here ends on DFT's own forces (at most 0.06 eV/Å, or 0.08 in the other relaxed methods).", "definitions": "A cluster is heaped if an atom sits on top of others, or stands over 1.2 Å above one and clearly further from the slab, so an upright one counts. Any other is called flat, and can be tilted, puckered or even three-dimensional. Either may be a saddle. One under which a bond of the slab has parted counts apart, as reacted. Reactions, alloying and defects weren't searched for. But for their difference, the energies are of the lower of flat and heaped, and a positive binding is a gain.", "known_errors": "This method missed our own marks against measurements. In r²SCAN+rVV10, dimers' binding on metals had a median error of 47% (0.09 eV; always guessing the measured median gives 34%), too strong in 6 of 14, with the right sign in 10 of 11 changes over 0.1 eV. Lone atoms' binding, nearly all on metals, had a median error of 26% (0.53 eV; always guessing the measured median gives 15%), too strong in 21 of 26, with the right sign in 48 of 62 changes over 0.1 eV. Whether the flat cluster of six is the lower gave the observed wetting in 50 of 59 pairs, and wrongly said 'wets' in 9 and 'does not wet' in 0, while guessing that metals alone are wetted gets 50. No nitride, silica or passivated face was among these. A search of twice the effort from another seed, on 25 random pairs of this sort, ended over 0.1 eV lower for 8 of 129 structures and as much higher for 1 (by at most 1.2 eV, or 11% of that one's binding against free atoms). It found 6 forms that the first hadn't, and missed 3. With a denser mesh (and a metal one layer thicker) or a wider sheet, the binding per atom of 12 clusters of four against free atoms moved by at most 0.09 eV (2%). Heaped less flat moved by at most 0.11 eV (10% of its mean size), but for one case whose new search missed the lowest heap, by 2.0 eV.", "doubts": ["Some of these results are doubtful; see the notes after them."], "energies_eV": {"heaped less flat, for the whole cluster (positive if flat is lower)": {"r²SCAN+rVV10": 0.75, "PBEsol": 0.77, "rev-vdW-DF2": 0.59, "HSE06+D3(BJ)": 0.84}, "binding per atom, against lone adatoms": {"r²SCAN+rVV10": 0.04, "PBEsol": -0.08, "rev-vdW-DF2": 0.0, "HSE06+D3(BJ)": -0.04}, "binding of the last atom, against a lone adatom": {"r²SCAN+rVV10": 0.06, "rev-vdW-DF2": -0.1}, "energy per atom over the bulk metal": {"r²SCAN+rVV10": 0.35, "PBEsol": 0.42, "rev-vdW-DF2": 0.35}, "binding per atom, against free atoms": {"r²SCAN+rVV10": 4.5, "PBEsol": 5.04, "rev-vdW-DF2": 4.53, "HSE06+D3(BJ)": 3.92}, "binding against two clusters, of 4 and 2 atoms": {"r²SCAN+rVV10": -0.45, "PBEsol": -0.19, "rev-vdW-DF2": -0.31, "HSE06+D3(BJ)": -0.66}, "binding against two clusters, of 3 and 3 atoms": {"r²SCAN+rVV10": -0.5, "PBEsol": 0.04, "rev-vdW-DF2": -0.33}}, "agreement_on_the_sign": {"heaped less flat, for the whole cluster (positive if flat is lower)": "all 4 methods agree", "binding per atom, against lone adatoms": "too close to tell, as a value is within 0.04 eV of zero"}, "structures_in_r²SCAN+rVV10": {"surface_cell_ang": [[13.16, 0.0], [-6.58, 11.4]], "flat": {"shape": "three-dimensional", "raised_atoms": 0, "distances_between_neighbours_ang": [2.37, 2.41, 2.42, 2.42, 2.5, 2.88], "each_atom's_nearest_in_the_slab_ang": ["N 1.94, N 1.96", "N 1.86", "N 1.96, N 2.02, N 2.13", "N 1.91", "N 1.88", "N 1.87"], "heights_over_the_clean_slab's_highest_atom_but_H_ang": [0.38, 1.02, 0.25, 1.02, 1.02, 0.99], "largest_move_of_a_slab_atom_but_H_ang": 0.44, "bader_charge_e": 1.68, "atoms'_Hirshfeld_moments_muB": [0.9, -0.9, -0.5, 1.1, 1.4, 1.3], "moment_of_the_cell_muB": 4.0, "highest_filled_and_lowest_empty_level_on_the_mesh_from_the_vacuum_eV": [-5.06, -4.26], "binding_within_the_cluster_lifted_off_and_frozen_eV": 8.8, "binding_of_that_frozen_cluster_to_the_slab_eV": 18.2, "distance_to_its_periodic_image_ang": 6.0, "atoms_from_its_middle_ang": ["Ni 4.39 3.03 -0.40", "Ni 3.14 0.96 0.24", "Ni 0.84 -0.60 -0.53", "Ni -1.41 -1.06 0.24", "Ni -3.57 0.04 0.24", "Ni -3.40 -2.36 0.21"], "nearest_slab_atoms_ang": ["N 1.75 1.07 -1.00", "N -4.75 -2.56 -1.07", "N -2.93 1.26 -1.05", "N -0.43 -2.09 -1.03", "N 5.82 1.88 -1.03", "N 3.69 4.75 -1.02", "N 1.67 -1.17 -2.41", "Si 4.97 0.42 -0.92", "Si 5.35 4.93 -1.12", "Si -1.27 0.90 -0.98", "Si -5.29 -0.95 -0.98", "Si -1.62 -3.38 -0.92", "Si -0.08 -1.34 -2.55", "N -0.76 0.24 -2.54", "Si 2.41 0.40 -2.51", "N 5.96 4.16 -2.54", "Si 1.15 2.65 -1.11", "Si -4.23 -3.40 -2.45", "N 4.09 0.24 -2.49", "Si -3.90 1.29 -2.45", "Si 6.53 2.52 -2.44", "N -2.48 -3.54 -2.46", "N -4.94 -0.10 -2.49", "Si 2.71 4.98 -2.40", "Si 2.74 -2.58 -2.40"]}, "heaped": {"shape": "three-dimensional", "raised_atoms": 1, "distances_between_neighbours_ang": [2.28, 2.29, 2.3, 2.44, 2.47, 2.5, 3.21, 3.28], "each_atom's_nearest_in_the_slab_ang": ["N 1.87", "N 1.88", "N 1.94", "N 2.01, N 2.07, N 2.17", "N 2.02, N 2.03, Si 2.24", "Si 3.88"], "heights_over_the_clean_slab's_highest_atom_but_H_ang": [1.01, 1.02, 1.05, 0.1, 0.36, 2.82], "largest_move_of_a_slab_atom_but_H_ang": 0.5, "bader_charge_e": 1.78, "atoms'_Hirshfeld_moments_muB": [1.0, 1.1, 1.0, 1.1, 0.3, 1.1], "moment_of_the_cell_muB": 6.0, "highest_filled_and_lowest_empty_level_on_the_mesh_from_the_vacuum_eV": [-4.75, -4.15], "binding_within_the_cluster_lifted_off_and_frozen_eV": 8.9, "binding_of_that_frozen_cluster_to_the_slab_eV": 17.35, "distance_to_its_periodic_image_ang": 6.4, "atoms_from_its_middle_ang": ["Ni -0.41 -3.27 -0.05", "Ni 1.61 -1.90 -0.04", "Ni -0.60 -0.78 -0.01", "Ni -0.05 5.55 -0.96", "Ni -0.76 2.42 -0.70", "Ni 0.21 -2.01 1.76"], "nearest_slab_atoms_ang": ["N -1.76 -3.46 -1.32", "N 2.40 -3.03 -1.31", "N -0.10 0.60 -1.27", "N -1.50 4.20 -1.33", "N 0.06 7.57 -1.34", "N 1.90 4.70 -1.34", "Si 1.27 3.12 -1.37", "Si 1.61 0.11 -1.21", "Si -2.28 -1.84 -1.22", "Si 1.30 -4.33 -1.23", "Si -1.26 3.35 -2.85", "Si -2.44 5.66 -1.34", "N -2.03 1.80 -2.72", "N 0.42 3.03 -2.91", "Si -1.00 0.41 -2.76", "N -2.07 6.56 -2.78", "Si 2.90 -2.22 -2.72", "Si 1.65 7.94 -1.58", "Si -1.33 -4.33 -2.72", "N 2.14 -0.63 -2.74", "Si -0.96 7.90 -2.71", "N 0.41 -4.50 -2.76", "N -1.98 -1.02 -2.76", "N 2.37 1.75 -1.07", "Si 2.78 5.33 -2.68", "N 2.32 7.02 -2.82"]}}, "states_in_HSE06+D3(BJ)": {"flat": {"moment_of_the_cell_muB": 4.0, "highest_filled_and_lowest_empty_level_on_the_mesh_from_the_vacuum_eV": [-5.3, -3.73]}, "heaped": {"moment_of_the_cell_muB": 6.0, "highest_filled_and_lowest_empty_level_on_the_mesh_from_the_vacuum_eV": [-5.09, -3.4]}, "clean slab": {"band_edges_from_the_vacuum_on_a_3x3_mesh_through_Gamma_eV": [-6.75, -3.02]}, "D3's_part_of_heaped_less_flat_which_can_jump_with_coordination_eV": 0.17}, "lone_adatom": {"binding_against_the_free_atom_eV": {"r²SCAN+rVV10": 4.46, "PBEsol": 5.12, "rev-vdW-DF2": 4.53, "HSE06+D3(BJ)": 3.96}, "in_r²SCAN+rVV10": {"each_atom's_nearest_in_the_slab_ang": ["N 1.93, N 1.94"], "heights_over_the_clean_slab's_highest_atom_but_H_ang": [0.25], "largest_move_of_a_slab_atom_but_H_ang": 0.36, "bader_charge_e": 0.6, "atoms'_Hirshfeld_moments_muB": [0.9], "moment_of_the_cell_muB": 0.0, "highest_filled_and_lowest_empty_level_on_the_mesh_from_the_vacuum_eV": [-5.32, -4.25]}}, "free_atom's_unpaired_electrons": {"r²SCAN+rVV10": 2.0, "PBEsol": 2.0, "rev-vdW-DF2": 2.0, "HSE06+D3(BJ)": 2.0}, "bulk_metal_cohesive_energy_eV": {"r²SCAN+rVV10": 4.85, "PBEsol": 5.46, "rev-vdW-DF2": 4.88}, "clean_slab_in_r²SCAN+rVV10": {"band_edges_from_the_vacuum_on_a_3x3_mesh_through_Gamma_eV": [-6.19, -3.34]}, "other_runs": "Those of the lone adatom, the clean slab and the other references are in this pair's record of two atoms, and each smaller cluster's in its own.", "notes_on_the_results": {"doubts": ["The program questioned the state or energy of the flat cluster in HSE06+D3(BJ) (dispersion_reference_change), the heaped cluster in HSE06+D3(BJ) (dispersion_reference_change) and the free atom in rev-vdW-DF2 (unconfirmed_state)."]}, "run_times": ["relaxations with a learned potential, and not DFT, 5 runs (129 atoms): 1 to 27 s each on one shared H100.", "search for a cluster's structures on the learned potential PET-MAD-S v1.6.0 (129 atoms): 1,427 s on 8 vCPUs (AMD EPYC).", "search for a cluster's structures on the learned potential PET-OMat-S v1.0.0 (129 atoms): 1,190 s on 8 vCPUs (AMD EPYC).", "r²SCAN+rVV10 points of a first look at a cluster, in the DFT code, 10 runs (129 atoms): 109 to 667 s each on 8 vCPUs (AMD EPYC, Intel Xeon).", "r²SCAN+rVV10 points of a first look at a cluster (first steps chosen on PET-MAD-S v1.6.0, corrected to them), in the DFT code, 6 runs (129 atoms): 124 to 735 s each on 8 vCPUs (AMD EPYC, AMD EPYC 9755, Intel Xeon).", "r²SCAN+rVV10 points of a first look at a cluster (first steps chosen on PET-OMat-S v1.0.0, corrected to them), in the DFT code, 6 runs (129 atoms): 171 to 477 s each on 8 vCPUs (AMD EPYC).", "r²SCAN+rVV10 points that relax a cluster (first steps chosen on PET-OMat-S v1.0.0, corrected to them), in the DFT code, 3 runs (129 atoms): 221 to 565 s each on 8 vCPUs (AMD EPYC, AMD EPYC 9755, Intel Xeon).", "r²SCAN+rVV10 points that relax a cluster, in the DFT code (129 atoms): 413 s on 8 vCPUs (Intel Xeon).", "r²SCAN+rVV10 points that relax a cluster, with the search for lower states (first steps chosen on PET-OMat-S v1.0.0, corrected to them), in the DFT code, 2 runs (129 atoms): 547 to 2,064 s each on 16 vCPUs (AMD EPYC).", "r²SCAN+rVV10 points that relax a cluster, with the search for lower states, in the DFT code (129 atoms): 2,059 s on 16 vCPUs (Intel Xeon 6975P-C).", "PBEsol points that relax a cluster, with the search for lower states (first steps chosen on PET-OMat-S v1.0.0, corrected to them), in the DFT code (129 atoms): 991 s on 16 vCPUs (AMD EPYC).", "rev-vdW-DF2 points that relax a cluster, with the search for lower states (first steps chosen on PET-OMat-S v1.0.0, corrected to them), in the DFT code (129 atoms): 1,568 s on 16 vCPUs (Intel Xeon).", "HSE06+D3(BJ) single point of a cluster on its slab, with the search for lower states, in the DFT code, 2 runs (129 atoms): 7,500 to 14,022 s each on 32 vCPUs (Intel Xeon).", "r²SCAN+rVV10 single points of a cluster lifted off its slab, with the search for lower states, in the DFT code, 2 runs (6 atoms): 3,409 to 3,465 s each on 8 vCPUs (AMD EPYC 9755).", "PBEsol points that relax a cluster, with the search for lower states, in the DFT code (129 atoms): 977 s on 16 vCPUs (Intel Xeon 6975P-C).", "rev-vdW-DF2 points that relax a cluster, with the search for lower states, in the DFT code (129 atoms): 1,418 s on 16 vCPUs (Intel Xeon)."]}